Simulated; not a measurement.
{"material": "Pnma Sb₂S₃(100) on I4₁/a CaWO₄(001)", "family": "junctions of semiconductors and insulators", "design": {"substrate": "CaWO4", "film": "Sb2S3", "fit": 1}, "method": "One abrupt interface between two stoichiometric slabs in vacuum, at 0 K, with the film strained to the substrate. Indices are on the axes of each space group's standard setting. Each crystal was relaxed beforehand in r²SCAN+rVV10 in VASP. The learned potential PET-MAD ranked its faces and endings, and with D3 chose the arrangement, and but for magnetic metals and some other magnets set the film's thinning and inner displacements and each slab's far face, which DFT holds as they are. r²SCAN+rVV10 in our DFT code (PAW, 480 eV, dipole correction) relaxed up to 6 Å on each side of the interface, and the same atoms of each slab alone, for up to three pairs of endings. The values are those of the pair with the highest work of separation less the cost of its two cuts, which is the potential's less what the bare slabs gain in DFT. Band edges are those of the unstrained bulk crystals in HSE06, plus any spin–orbit shift from r²SCAN in VASP, lined up by the atoms' potentials in each slab's middle, and followed to the interface along any field there.", "check_against_measurements": {"summary": "The valence offsets were compared with published measurements on 103 pairs, whatever face was measured, and the conduction offsets on 40, many of them derived from measured gaps. They were 0.91 and 0.93 eV off (root mean square). Half of the valence offsets were within 0.38 eV, but 19 missed by over 1 eV, and the worst by 3.9 eV. Sorted afterwards, those with a face that is said to be made neutral by a partly filled plane, or with a warning of a field, did no better than predicting no change, and those with a gap of over 6 eV were about 1.2 eV off. The work and the dipole are unchecked. About a fifth of the library was added after this comparison: most of its magnets, ordered alloys and semimetals, every crystal of over 24 atoms, and those with Pr, Nd or a noble gas.", "properties": {"valence offset": {"bar": "missed, with a mean error in a change of 0.92 eV, against a bar of 0.35 and 1.76 for predicting no change", "least_change_taken_as_resolved": "0.95 eV"}, "conduction offset": {"bar": "missed, with a mean error in a change of 0.70 eV, against a bar of 0.35 and 1.42 for predicting no change", "least_change_taken_as_resolved": "0.95 eV"}}}, "known_limit": "Our DFT code often warns that a k-mesh, which is shifted off Γ, lacks the crystal's symmetry. For 107 bulk crystals with that warning, the HSE06 gaps were within 0.1 eV of VASP's. Its effect on the slabs is untested.", "warnings": ["Nothing tests how far the two crystals would react in time, or whether this interface could be grown. Other faces, endings or oxygen contents can give very different values."], "substrate": {"formula": "CaWO4", "space_group": "I4_1/a", "lattice_lengths_A": [5.222, 5.222, 11.258], "face": "(001)", "cells_in_the_ending": 1, "outer_planes_before_relaxing": "O₂, CaW at 1.0 Å, O₂ at 2.0 Å, O₂ at 2.8 Å", "on_the_relaxed_bare_face": "each element's outermost atom lies at a depth of 0.0 Å for O, 1.0 Å for W and 1.0 Å for Ca", "hse06_gap_eV": 5.58, "r2scan_rvv10_gap_without_spin_orbit_coupling_eV": 4.54, "spin_orbit_coupling_included": true, "bare_ionisation_energy_eV": 8.59, "bare_electron_affinity_eV": 3.0}, "film": {"formula": "Sb2S3", "space_group": "Pnma", "lattice_lengths_A": [11.443, 3.839, 11.22], "face": "(100)", "cells_in_the_ending": 1, "outer_planes_before_relaxing": "S, SbS at 0.8 Å, SbS at 1.9 Å, SbS at 2.8 Å", "on_the_relaxed_bare_face": "each element's outermost atom lies at a depth of 0.0 Å for S and 0.8 Å for Sb", "note": "The lattice lengths are the unstrained crystal's, and the bare levels the strained film's.", "hse06_gap_eV": 1.78, "r2scan_rvv10_gap_without_spin_orbit_coupling_eV": 1.47, "spin_orbit_coupling_included": true, "bare_ionisation_energy_eV": 5.75, "bare_electron_affinity_eV": 3.96}, "fit": "2 cells of Sb₂S₃(100) on 3 of CaWO₄(001), with [010] along [110], in 81.8 Å² and 206 atoms; the film is strained by −1.3% and −3.8% in the plane and +2.5% along its normal", "values": {"valence_offset_eV": 2.68, "conduction_offset_eV": -1.12, "work_of_separation_J_per_m2": 0.26, "shortest_distance_across_A": 2.77, "interface_dipole_eV": -0.16, "alignment": "straddling (type I), with the lower conduction edge in Sb₂S₃ and the higher valence edge in Sb₂S₃"}, "standard_errors": {}, "definitions": {"valence_offset_eV": "The film's valence edge less the substrate's.", "conduction_offset_eV": "The film's conduction edge less the substrate's.", "work_of_separation_J_per_m2": "The energy to part the interface into two relaxed slabs, with the film still strained.", "shortest_distance_across_A": "The shortest distance between an atom of the substrate and one of the film.", "interface_dipole_eV": "How far joining raises the film's levels against the substrate's, from where a common vacuum level puts them."}, "search": ["the learned potential PET-MAD, with D3's dispersion, relaxed 32 placings, and has a work of separation of 0.28 J/m² for this one", "CaWO₄ ends, before relaxing and in one cell of its face, in O₂, CaW at 1.0 Å, O₂ at 2.0 Å, O₂ at 2.8 Å", "Sb₂S₃ ends, before relaxing and in one cell of its face, in S, SbS at 0.8 Å, SbS at 1.9 Å, SbS at 2.8 Å"], "other_endings": [], "bonding": "shortest distance across 2.77 Å (Sb–O, the film's atom first); contacts within 1.17 times their covalent radii and 0.7 Å of both atoms' shortest: S–Ca 1.2 per nm² at 3.24 Å", "structure": {"cell_A": [[5.222, 5.222, 0.0], [-10.443, 5.222, 0.0], [0.0, 0.0, 57.6]], "symbols": "O O Ca W O O O O Ca W O O O O Ca W O O O O Ca W O O O O Ca W O O O O Ca W O O O O Ca W O O O O Ca W O O O O Ca W O O O O Ca W O O O O Ca W O O O O Ca W O O O O Ca W O O O O Ca W O O O O Ca W O O O O Ca W O O O O Ca W O O O O Ca W O O O O Ca W O O O O Ca W O O O O Ca W O O S Sb S S Sb Sb S S Sb S S Sb S S Sb Sb S S Sb S S Sb S S Sb Sb S S Sb S S Sb S S Sb Sb S S Sb S S Sb S S Sb Sb S S Sb S S Sb S S Sb Sb S S Sb S S Sb S S Sb Sb S S Sb S S Sb S S Sb Sb S S Sb S", "substrate_atoms": 126, "positions_from_the_learned_potential_A": [[-4.33, 9.29, 7.12], [-0.89, 6.39, 7.12], [-2.62, 7.83, 8.13], [-5.23, 5.23, 8.11], [-6.51, 4.31, 9.01], [-3.93, 6.13, 9.01], [-3.97, 8.69, 9.92], [-1.25, 6.97, 9.92], [-2.61, 5.22, 10.86], [-5.22, 7.83, 10.87], [-6.04, 3.86, 11.85], [-4.41, 6.58, 11.85], [-1.79, 6.57, 12.74], [-3.43, 9.09, 12.74], [-5.22, 5.22, 13.71], [-2.61, 7.83, 13.71], [-3.87, 7.01, 14.69], [-6.57, 3.43, 14.69], [-1.35, 6.04, 15.55], [-3.87, 9.63, 15.55], [-5.22, 7.83, 16.53], [-2.61, 5.22, 16.53], [-3.43, 6.48, 17.51], [-7.01, 3.96, 17.51], [-4.4, 9.18, 18.36], [-0.82, 6.48, 18.36], [-2.61, 7.83, 19.34], [-5.22, 5.22, 19.34], [-6.48, 4.4, 20.32], [-3.96, 6.04, 20.32], [-3.98, 8.65, 21.22], [-1.25, 7.02, 21.22], [-2.59, 5.24, 22.18], [-5.23, 7.83, 22.19], [-6.08, 3.86, 23.15], [-4.36, 6.59, 23.14], [-1.71, 6.55, 24.12], [-3.53, 9.13, 24.07], [-5.21, 5.21, 24.91], [-2.62, 7.85, 24.99], [-3.8, 6.97, 25.97], [-6.69, 3.54, 25.97], [0.89, 4.07, 7.12], [-6.11, 6.39, 7.12], [2.61, 2.61, 8.13], [-0.0, 0.0, 8.11], [3.93, 4.31, 9.01], [-9.16, 6.13, 9.01], [1.25, 3.47, 9.92], [-6.48, 6.97, 9.92], [-7.83, 5.22, 10.86], [-0.0, 2.61, 10.87], [-6.04, 9.08, 11.85], [0.82, 1.36, 11.85], [-7.01, 6.57, 12.74], [1.79, 3.87, 12.74], [0.0, 0.0, 13.71], [-7.83, 7.83, 13.71], [1.35, 1.79, 14.69], [-6.57, 8.65, 14.69], [-6.57, 6.04, 15.55], [1.35, 4.4, 15.55], [0.0, 2.61, 16.53], [-7.83, 5.22, 16.53], [-8.65, 6.48, 17.51], [3.43, 3.96, 17.51], [0.82, 3.96, 18.36], [-6.04, 6.48, 18.36], [-7.83, 7.83, 19.34], [0.0, 0.0, 19.34], [3.96, 4.4, 20.32], [-9.18, 6.04, 20.32], [1.26, 3.43, 21.23], [-6.47, 7.01, 21.21], [-7.84, 5.2, 22.17], [0.0, 2.61, 22.19], [-6.11, 9.07, 23.15], [0.89, 1.39, 23.17], [-6.91, 6.52, 23.99], [1.73, 3.9, 24.1], [5.17, 5.22, 24.92], [-7.82, 7.78, 24.9], [1.51, 1.61, 25.91], [-6.63, 8.59, 25.93], [-4.33, 4.07, 7.12], [-0.89, 1.17, 7.12], [-2.62, 2.61, 8.13], [-0.0, 5.23, 8.11], [-1.29, 4.31, 9.01], [1.29, 6.13, 9.01], [-3.97, 3.47, 9.92], [-1.25, 1.75, 9.92], [2.61, 5.22, 10.86], [-0.0, 7.83, 10.87], [-0.82, 3.86, 11.85], [0.82, 6.58, 11.85], [-1.79, 1.35, 12.74], [-3.43, 3.87, 12.74], [0.0, 5.22, 13.71], [-2.61, 2.61, 13.71], [1.35, 7.01, 14.69], [-1.35, 3.43, 14.69], [-1.35, 0.82, 15.55], [-3.87, 4.4, 15.55], [-5.22, 2.61, 16.53], [2.61, 5.22, 16.53], [1.79, 6.48, 17.51], [-1.79, 3.96, 17.51], [-4.4, 3.96, 18.36], [-0.82, 1.26, 18.36], [-2.61, 2.61, 19.34], [0.0, 5.22, 19.34], [-1.26, 4.4, 20.32], [1.26, 6.04, 20.32], [-3.97, 3.43, 21.21], [-1.24, 1.79, 21.21], [2.6, 5.23, 22.17], [-5.22, 2.62, 22.19], [-0.83, 3.88, 23.14], [0.85, 6.58, 23.14], [-1.7, 1.34, 24.0], [-3.51, 3.93, 23.99], [0.03, 5.25, 25.01], [-2.59, 2.65, 24.89], [1.45, 7.04, 25.88], [-1.44, 3.56, 25.87], [-6.5, 3.84, 50.48], [-1.41, 6.58, 49.73], [-4.65, 9.82, 49.72], [-1.4, 3.96, 48.51], [-7.74, 5.08, 48.52], [-1.2, 1.15, 47.64], [-2.07, 7.24, 47.47], [1.11, 1.45, 46.59], [-2.16, 4.71, 46.28], [-2.19, 2.14, 45.57], [-7.43, 4.78, 44.57], [-4.75, 9.94, 43.88], [-1.56, 6.73, 43.65], [0.51, 2.06, 42.69], [-6.39, 3.72, 42.5], [-2.36, 2.33, 41.81], [-4.04, 9.21, 41.62], [-1.98, 4.55, 40.67], [1.22, 1.32, 40.43], [-1.32, 1.27, 39.75], [-6.55, 3.89, 38.68], [-1.41, 6.56, 38.01], [-4.58, 9.78, 37.78], [-1.44, 4.0, 36.81], [-7.6, 4.96, 36.62], [-1.17, 1.12, 35.92], [-2.1, 7.28, 35.74], [1.06, 1.5, 34.79], [-2.14, 4.73, 34.55], [-2.21, 2.18, 33.86], [-7.41, 4.74, 32.89], [-4.83, 10.0, 32.09], [-1.53, 6.69, 31.89], [0.55, 2.0, 30.93], [-6.51, 3.81, 30.77], [-2.71, 2.65, 30.2], [-3.97, 9.15, 29.92], [-2.05, 4.61, 28.84], [1.16, 1.47, 28.57], [-1.19, 1.1, 27.78], [-3.89, 6.46, 50.48], [-4.02, 3.97, 49.73], [-7.26, 7.21, 49.72], [1.21, 6.57, 48.51], [-5.12, 7.69, 48.52], [1.41, 3.76, 47.64], [-4.68, 4.63, 47.47], [3.72, 4.06, 46.59], [0.45, 7.33, 46.28], [0.42, 4.75, 45.57], [-4.82, 7.39, 44.57], [-7.36, 7.33, 43.88], [-4.17, 4.12, 43.65], [3.13, 4.67, 42.69], [-3.78, 6.34, 42.5], [0.25, 4.94, 41.81], [-6.66, 6.6, 41.62], [0.64, 7.16, 40.67], [3.83, 3.93, 40.43], [1.3, 3.88, 39.75], [-3.94, 6.5, 38.68], [-4.02, 3.95, 38.01], [-7.2, 7.17, 37.78], [1.17, 6.61, 36.81], [-4.99, 7.57, 36.62], [1.44, 3.73, 35.92], [-4.71, 4.67, 35.74], [3.67, 4.11, 34.79], [0.47, 7.34, 34.55], [0.4, 4.79, 33.86], [-4.81, 7.37, 32.88], [-7.38, 7.32, 32.15], [-4.12, 4.06, 31.86], [3.16, 4.62, 30.97], [-3.88, 6.47, 30.76], [-0.01, 5.18, 30.17], [-6.54, 6.49, 29.98], [0.54, 7.22, 28.85], [3.74, 3.99, 28.64], [1.24, 3.97, 28.0]], "relaxed_positions_A": [[-4.33, 9.29, 7.12], [-0.89, 6.39, 7.12], [-2.62, 7.83, 8.13], [-5.23, 5.23, 8.11], [-6.51, 4.31, 9.01], [-3.93, 6.13, 9.01], [-3.97, 8.69, 9.92], [-1.25, 6.97, 9.92], [-2.61, 5.22, 10.86], [-5.22, 7.83, 10.87], [-6.04, 3.86, 11.85], [-4.41, 6.58, 11.85], [-1.79, 6.57, 12.74], [-3.43, 9.09, 12.74], [-5.22, 5.22, 13.71], [-2.61, 7.83, 13.71], [-3.87, 7.01, 14.69], [-6.57, 3.43, 14.69], [-1.35, 6.04, 15.55], [-3.87, 9.63, 15.55], [-5.22, 7.83, 16.53], [-2.61, 5.22, 16.53], [-3.43, 6.48, 17.51], [-7.01, 3.96, 17.51], [-4.4, 9.18, 18.36], [-0.82, 6.48, 18.36], [-2.61, 7.83, 19.34], [-5.22, 5.22, 19.34], [-6.48, 4.4, 20.32], [-3.96, 6.04, 20.32], [-4.0, 8.65, 21.2], [-1.24, 7.02, 21.2], [-2.59, 5.24, 22.17], [-5.23, 7.82, 22.19], [-6.11, 3.86, 23.14], [-4.33, 6.59, 23.13], [-1.69, 6.56, 24.06], [-3.55, 9.12, 24.01], [-5.2, 5.21, 24.89], [-2.62, 7.85, 24.93], [-3.78, 6.97, 25.94], [-6.71, 3.54, 25.94], [0.89, 4.07, 7.12], [-6.11, 6.39, 7.12], [2.61, 2.61, 8.13], [-0.0, 0.0, 8.11], [3.93, 4.31, 9.01], [-9.16, 6.13, 9.01], [1.25, 3.47, 9.92], [-6.48, 6.97, 9.92], [-7.83, 5.22, 10.86], [-0.0, 2.61, 10.87], [-6.04, 9.08, 11.85], [0.82, 1.36, 11.85], [-7.01, 6.57, 12.74], [1.79, 3.87, 12.74], [0.0, 0.0, 13.71], [-7.83, 7.83, 13.71], [1.35, 1.79, 14.69], [-6.57, 8.65, 14.69], [-6.57, 6.04, 15.55], [1.35, 4.4, 15.55], [0.0, 2.61, 16.53], [-7.83, 5.22, 16.53], [-8.65, 6.48, 17.51], [3.43, 3.96, 17.51], [0.82, 3.96, 18.36], [-6.04, 6.48, 18.36], [-7.83, 7.83, 19.34], [0.0, 0.0, 19.34], [3.96, 4.4, 20.32], [-9.18, 6.04, 20.32], [1.24, 3.43, 21.2], [-6.45, 7.0, 21.17], [-7.84, 5.2, 22.16], [-0.0, 2.61, 22.18], [-6.12, 9.07, 23.13], [0.91, 1.39, 23.15], [-6.88, 6.54, 23.91], [1.71, 3.9, 24.04], [5.18, 5.23, 24.91], [-7.81, 7.78, 24.84], [1.55, 1.6, 25.86], [-6.63, 8.59, 25.88], [-4.33, 4.07, 7.12], [-0.89, 1.17, 7.12], [-2.62, 2.61, 8.13], [-0.0, 5.23, 8.11], [-1.29, 4.31, 9.01], [1.29, 6.13, 9.01], [-3.97, 3.47, 9.92], [-1.25, 1.75, 9.92], [2.61, 5.22, 10.86], [-0.0, 7.83, 10.87], [-0.82, 3.86, 11.85], [0.82, 6.58, 11.85], [-1.79, 1.35, 12.74], [-3.43, 3.87, 12.74], [0.0, 5.22, 13.71], [-2.61, 2.61, 13.71], [1.35, 7.01, 14.69], [-1.35, 3.43, 14.69], [-1.35, 0.82, 15.55], [-3.87, 4.4, 15.55], [-5.22, 2.61, 16.53], [2.61, 5.22, 16.53], [1.79, 6.48, 17.51], [-1.79, 3.96, 17.51], [-4.4, 3.96, 18.36], [-0.82, 1.26, 18.36], [-2.61, 2.61, 19.34], [0.0, 5.22, 19.34], [-1.26, 4.4, 20.32], [1.26, 6.04, 20.32], [-3.99, 3.44, 21.18], [-1.23, 1.78, 21.18], [2.6, 5.22, 22.16], [-5.21, 2.62, 22.18], [-0.86, 3.87, 23.12], [0.87, 6.58, 23.12], [-1.67, 1.35, 23.95], [-3.54, 3.91, 23.93], [0.03, 5.24, 24.98], [-2.59, 2.65, 24.84], [1.46, 7.03, 25.84], [-1.47, 3.57, 25.83], [-6.47, 3.8, 50.51], [-1.38, 6.54, 49.77], [-4.62, 9.78, 49.76], [-1.37, 3.92, 48.54], [-7.7, 5.03, 48.55], [-1.17, 1.1, 47.67], [-2.04, 7.2, 47.5], [1.14, 1.41, 46.63], [-2.13, 4.67, 46.32], [-2.16, 2.1, 45.6], [-7.4, 4.74, 44.61], [-4.72, 9.89, 43.92], [-1.53, 6.69, 43.68], [0.55, 2.02, 42.72], [-6.36, 3.68, 42.54], [-2.33, 2.29, 41.85], [-4.01, 9.17, 41.65], [-1.94, 4.51, 40.71], [1.25, 1.28, 40.46], [-1.28, 1.23, 39.79], [-6.52, 3.85, 38.72], [-1.37, 6.51, 38.05], [-4.55, 9.74, 37.81], [-1.41, 3.95, 36.85], [-7.57, 4.91, 36.65], [-1.14, 1.08, 35.96], [-2.07, 7.24, 35.77], [1.09, 1.46, 34.82], [-2.11, 4.69, 34.58], [-2.18, 2.13, 33.9], [-7.43, 4.74, 32.91], [-4.86, 10.03, 32.09], [-1.52, 6.67, 31.92], [0.53, 2.02, 30.92], [-6.5, 3.79, 30.82], [-2.72, 2.66, 30.17], [-4.0, 9.17, 29.93], [-2.09, 4.63, 28.81], [1.16, 1.46, 28.59], [-1.18, 1.09, 27.75], [-3.86, 6.41, 50.51], [-3.99, 3.92, 49.77], [-7.23, 7.17, 49.76], [1.25, 6.53, 48.54], [-5.09, 7.65, 48.55], [1.44, 3.71, 47.67], [-4.65, 4.58, 47.5], [3.75, 4.02, 46.63], [0.48, 7.28, 46.32], [0.45, 4.71, 45.6], [-4.79, 7.35, 44.61], [-7.33, 7.28, 43.92], [-4.14, 4.08, 43.68], [3.16, 4.63, 42.72], [-3.74, 6.29, 42.54], [0.28, 4.9, 41.85], [-6.62, 6.56, 41.65], [0.67, 7.12, 40.71], [3.86, 3.89, 40.46], [1.33, 3.84, 39.79], [-3.91, 6.46, 38.72], [-3.98, 3.9, 38.05], [-7.16, 7.12, 37.81], [1.21, 6.56, 36.85], [-4.96, 7.52, 36.65], [1.47, 3.69, 35.96], [-4.68, 4.63, 35.77], [3.7, 4.07, 34.82], [0.5, 7.3, 34.58], [0.43, 4.74, 33.9], [-4.8, 7.38, 32.9], [-7.36, 7.29, 32.2], [-4.12, 4.06, 31.88], [3.14, 4.63, 30.95], [-3.87, 6.46, 30.8], [-0.01, 5.16, 30.1], [-6.55, 6.48, 30.02], [0.52, 7.25, 28.83], [3.75, 3.98, 28.65], [1.22, 3.98, 27.98]], "largest_force_eV_per_A": 0.043}, "run_times": ["structure search with the learned potential PET-MAD and D3 (206 atoms): 594 s on 16 vCPUs (AMD EPYC).", "r²SCAN+rVV10 potentials and edges of a bulk crystal in our DFT code, 2 runs (12 to 20 atoms): 6 to 8 s each on 16 vCPUs (AMD EPYC, Intel Xeon).", "HSE06 band edges of a bulk crystal in our DFT code, 2 runs (12 to 20 atoms): 14 to 18 s each on 16 vCPUs (AMD EPYC).", "r²SCAN+rVV10 relaxation of a slab in our DFT code, 3 runs (80 to 206 atoms): 54 to 485 s each on 16 vCPUs (AMD EPYC, Intel Xeon).", "r²SCAN+rVV10 single point of a slab in our DFT code, 3 runs (80 to 206 atoms): 26 to 220 s each on 16 vCPUs (AMD EPYC)."]}